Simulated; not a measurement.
{"material": "Pca2₁ HfO₂(110) on Amm2 BaTiO₃(010)", "family": "junctions of semiconductors and insulators", "design": {"substrate": "BaTiO3 Amm2", "film": "HfO2 Pca2_1", "fit": 1}, "method": "One abrupt interface between two stoichiometric slabs in vacuum, at 0 K, with the film strained to the substrate. Indices are on the axes of each space group's standard setting. Each crystal was relaxed beforehand in r²SCAN+rVV10 in VASP. The learned potential PET-MAD ranked its faces and endings, and with D3 chose the arrangement, and but for magnetic metals and some other magnets set the film's thinning and inner displacements and each slab's far face, which DFT holds as they are. r²SCAN+rVV10 in our DFT code (PAW, 480 eV, dipole correction) relaxed up to 6 Å on each side of the interface, and the same atoms of each slab alone, for up to three pairs of endings. The values are those of the pair with the highest work of separation less the cost of its two cuts, which is the potential's less what the bare slabs gain in DFT. Band edges are those of the unstrained bulk crystals in HSE06, plus any spin–orbit shift from r²SCAN in VASP, lined up by the atoms' potentials in each slab's middle, and followed to the interface along any field there.", "check_against_measurements": {"summary": "The valence offsets were compared with published measurements on 103 pairs, whatever face was measured, and the conduction offsets on 40, many of them derived from measured gaps. They were 0.91 and 0.93 eV off (root mean square). Half of the valence offsets were within 0.38 eV, but 19 missed by over 1 eV, and the worst by 3.9 eV. Sorted afterwards, those with a face that is said to be made neutral by a partly filled plane, or with a warning of a field, did no better than predicting no change, and those with a gap of over 6 eV were about 1.2 eV off. The work and the dipole are unchecked. About a fifth of the library was added after this comparison: most of its magnets, ordered alloys and semimetals, every crystal of over 24 atoms, and those with Pr, Nd or a noble gas.", "properties": {"valence offset": {"bar": "missed, with a mean error in a change of 0.92 eV, against a bar of 0.35 and 1.76 for predicting no change", "least_change_taken_as_resolved": "0.95 eV"}, "conduction offset": {"bar": "missed, with a mean error in a change of 0.70 eV, against a bar of 0.35 and 1.42 for predicting no change", "least_change_taken_as_resolved": "0.95 eV"}}}, "warnings": ["Nothing tests how far the two crystals would react in time, or whether this interface could be grown. Other faces, endings or oxygen contents can give very different values."], "caution": "Some of these results are doubtful; see the notes after them.", "substrate": {"formula": "BaTiO3", "space_group": "Amm2", "lattice_lengths_A": [3.972, 5.668, 5.683], "face": "(010)", "cells_in_the_ending": 1, "outer_planes_before_relaxing": "O, BaTiO at 1.4 Å, O₂ at 2.8 Å (the cut goes through a plane of O₂, and leaves it partly filled, with O)", "on_the_relaxed_bare_face": "each element's outermost atom lies at a depth of 0.0 Å for O, 1.1 Å for Ba and 1.2 Å for Ti", "hse06_gap_eV": 3.52, "r2scan_rvv10_gap_without_spin_orbit_coupling_eV": 2.44, "spin_orbit_coupling_included": true, "bare_ionisation_energy_eV": 6.99, "bare_electron_affinity_eV": 3.48}, "film": {"formula": "HfO2", "space_group": "Pca2_1", "lattice_lengths_A": [5.223, 5.015, 5.037], "face": "(110)", "cells_in_the_ending": 1, "outer_planes_before_relaxing": "O, Hf₂O at 0.6 Å, O₂ at 0.9 Å, HfO₃ at 2.4 Å", "on_the_relaxed_bare_face": "each element's outermost atom lies at a depth of 0.0 Å for O and 0.9 Å for Hf", "note": "The lattice lengths are the unstrained crystal's, and the bare levels the strained film's.", "hse06_gap_eV": 6.04, "r2scan_rvv10_gap_without_spin_orbit_coupling_eV": 4.95, "spin_orbit_coupling_included": true, "bare_ionisation_energy_eV": 7.25, "bare_electron_affinity_eV": 1.21}, "fit": "2 cells of HfO₂(110) on 3 of BaTiO₃(010), with [1-10] along [10-1], in 67.7 Å² and 225 atoms; the film is strained by −2.9% and −4.5% in the plane and +3.0% along its normal", "values": {"valence_offset_eV": -0.83, "conduction_offset_eV": 1.7, "work_of_separation_J_per_m2": 1.83, "shortest_distance_across_A": 1.95, "interface_dipole_eV": -0.57, "alignment": "straddling (type I), with the lower conduction edge in BaTiO₃ and the higher valence edge in BaTiO₃"}, "standard_errors": {}, "definitions": {"valence_offset_eV": "The film's valence edge less the substrate's.", "conduction_offset_eV": "The film's conduction edge less the substrate's.", "work_of_separation_J_per_m2": "The energy to part the interface into two relaxed slabs, with the film still strained.", "shortest_distance_across_A": "The shortest distance between an atom of the substrate and one of the film.", "interface_dipole_eV": "How far joining raises the film's levels against the substrate's, from where a common vacuum level puts them."}, "search": ["the learned potential PET-MAD, with D3's dispersion, relaxed 32 placings of 2 pairs of endings, and has a work of separation of 1.95 J/m² for this one", "BaTiO₃ ends, before relaxing and in one cell of its face, in O, BaTiO at 1.4 Å, O₂ at 2.8 Å (the cut goes through a plane of O₂, and leaves it partly filled, with O)", "HfO₂ ends, before relaxing and in one cell of its face, in O, Hf₂O at 0.6 Å, O₂ at 0.9 Å, HfO₃ at 2.4 Å"], "other_endings": ["in the same DFT with HfO₂ ending in HfO₃, Hf at 0.4 Å, O at 0.9 Å, O at 1.3 Å, which ranks 0.16 J/m² behind: valence offset −0.48 eV, conduction offset +2.05 eV, dipole +0.33 eV and work of separation 1.86 J/m², with a bare ionisation energy of 7.79 eV for HfO₂ and Hf–O nearest across (its joined cell's furthest atom, of O, moved 2.43 Å; less sure, for a rearranged joined cell, a rearranged bare slab and the start of a reaction or of mixing)"], "bonding": "shortest distance across 1.95 Å (O–Ti, the film's atom first); contacts within 1.17 times their covalent radii and 0.7 Å of both atoms' shortest: O–Ti 3.0 per nm² at 1.95–2.07 Å, Hf–O 4.4 per nm² at 1.98–2.18 Å, O–Ba 3.0 per nm² at 2.64–2.74 Å", "structure": {"cell_A": [[3.972, 5.683, 0.0], [-7.943, 5.683, 0.0], [0.0, 0.0, 53.76]], "symbols": "O Ba Ti O O O Ba Ti O O O Ba Ti O O O Ba Ti O O O Ba Ti O O O Ba Ti O O O Ba Ti O O O Ba Ti O O O Ba Ti O O O Ba Ti O O O Ba Ti O O O Ba Ti O O O Ba Ti O O O Ba Ti O O O Ba Ti O O O Ba Ti O O O Ba Ti O O O Ba Ti O O O Ba Ti O O O Ba Ti O O O Ba Ti O O O Hf Hf O O O O O O Hf Hf O O Hf Hf O O O O O O Hf Hf O O Hf Hf O O O O O O Hf Hf O O Hf Hf O O O O O O Hf Hf O O Hf Hf O O O O O O Hf Hf O O Hf Hf O O O O O O Hf Hf O O Hf Hf O O O O O O Hf Hf O O Hf Hf O O O O O O Hf Hf O O Hf Hf O O O O O O Hf Hf O O Hf Hf O O O O O O Hf Hf O", "substrate_atoms": 105, "positions_from_the_learned_potential_A": [[-1.99, 7.1, 7.32], [-3.97, 5.69, 8.38], [-1.98, 8.31, 8.56], [-3.98, 8.7, 8.48], [-1.99, 7.2, 9.98], [-5.96, 4.43, 9.86], [-3.97, 8.54, 11.36], [-5.95, 5.6, 11.31], [-3.97, 5.75, 11.31], [-5.96, 4.35, 12.73], [-1.99, 7.2, 12.77], [-3.97, 5.69, 14.17], [-1.99, 8.47, 14.17], [-3.97, 8.6, 14.17], [-1.99, 7.2, 15.56], [-5.96, 4.35, 15.61], [-3.97, 8.53, 17.0], [-5.96, 5.62, 17.0], [-3.97, 5.76, 17.0], [-5.96, 4.35, 18.4], [-1.99, 7.2, 18.44], [-3.97, 5.69, 19.84], [-1.99, 8.47, 19.84], [-3.97, 8.6, 19.84], [-1.98, 7.21, 21.22], [-5.94, 4.36, 21.29], [-3.98, 8.52, 22.68], [-6.02, 5.64, 22.7], [-3.93, 5.78, 22.71], [-5.92, 4.35, 24.1], [-1.89, 7.2, 24.13], [-4.06, 5.79, 25.5], [-2.04, 8.49, 25.57], [-3.86, 8.52, 25.52], [-1.99, 7.07, 26.84], [-5.96, 7.1, 7.32], [0.0, 0.01, 8.38], [-5.95, 8.31, 8.56], [-0.0, 3.01, 8.48], [-5.96, 7.2, 9.98], [1.98, 4.43, 9.86], [0.0, 2.85, 11.36], [1.99, 5.6, 11.31], [-0.0, 0.06, 11.31], [1.99, 4.35, 12.73], [-5.96, 7.2, 12.77], [0.0, 0.01, 14.17], [-5.96, 8.47, 14.17], [0.0, 2.92, 14.17], [-5.96, 7.2, 15.56], [1.99, 4.35, 15.61], [0.0, 2.85, 17.0], [1.99, 5.62, 17.0], [0.0, 0.08, 17.0], [1.99, 4.35, 18.4], [-5.96, 7.2, 18.44], [0.0, 0.01, 19.84], [-5.96, 8.47, 19.84], [0.0, 2.92, 19.84], [-5.95, 7.2, 21.22], [1.98, 4.35, 21.23], [-0.0, 2.84, 22.61], [1.91, 5.57, 22.66], [-7.9, 5.74, 22.66], [2.0, 4.34, 23.98], [-5.97, 7.17, 24.1], [-4.01, 11.15, 25.47], [1.72, 2.76, 25.56], [-0.06, 3.16, 25.28], [-6.63, 7.19, 26.76], [1.98, 7.1, 7.32], [0.0, 5.69, 8.38], [-1.98, 2.63, 8.56], [-3.98, 3.01, 8.48], [-1.99, 1.51, 9.98], [-1.99, 4.43, 9.86], [-3.97, 2.85, 11.36], [-1.98, 5.6, 11.31], [-0.0, 5.75, 11.31], [-1.99, 4.35, 12.73], [-1.99, 1.51, 12.77], [0.0, 5.69, 14.17], [-1.99, 2.78, 14.17], [-3.97, 2.92, 14.17], [-1.99, 1.51, 15.56], [-1.99, 4.35, 15.61], [-3.97, 2.85, 17.0], [-1.99, 5.62, 17.0], [-0.0, 5.76, 17.0], [-1.99, 4.35, 18.4], [-1.99, 1.51, 18.44], [0.0, 5.69, 19.84], [-1.99, 2.78, 19.84], [-3.97, 2.92, 19.84], [-1.98, 1.53, 21.21], [-1.98, 4.37, 21.33], [-0.04, 8.54, 22.66], [-2.03, 5.64, 22.74], [0.03, 5.75, 22.68], [-2.02, 4.41, 24.16], [-1.96, 1.45, 24.07], [0.01, 5.75, 25.69], [-1.99, 2.71, 25.35], [-3.8, 2.91, 25.54], [-1.64, 1.64, 26.86], [-6.13, 6.66, 46.44], [-6.83, 4.96, 45.56], [-4.98, 7.92, 45.43], [-3.03, 8.48, 45.52], [-4.93, 4.51, 45.26], [-4.95, 9.95, 45.46], [-4.17, 6.88, 43.87], [-7.07, 5.76, 43.8], [1.76, 2.57, 43.81], [-2.17, 7.56, 43.81], [-4.16, 4.77, 43.47], [-1.75, 9.26, 42.86], [-4.53, 9.58, 42.62], [-5.06, 7.71, 41.95], [-3.03, 10.59, 41.79], [-5.0, 5.64, 41.67], [-3.03, 7.4, 41.63], [0.88, 1.31, 41.61], [-2.25, 9.62, 40.12], [-5.27, 8.48, 40.1], [-4.26, 10.95, 40.05], [-4.26, 4.56, 39.91], [-2.24, 7.51, 39.77], [-3.83, 6.36, 39.18], [-6.62, 6.62, 38.82], [-3.18, 10.41, 38.23], [-5.09, 7.65, 38.09], [-3.09, 8.37, 37.95], [-5.1, 4.45, 37.9], [2.78, 4.04, 37.88], [-4.32, 6.66, 36.4], [-7.34, 5.53, 36.37], [-6.33, 7.99, 36.33], [-2.36, 7.29, 36.19], [-4.3, 4.55, 36.04], [-1.93, 9.09, 35.45], [-4.71, 9.35, 35.1], [-5.24, 7.46, 34.51], [-3.18, 10.38, 34.36], [-5.16, 5.41, 34.23], [-3.19, 7.17, 34.18], [0.71, 1.08, 34.16], [-2.4, 9.43, 32.61], [-5.58, 8.23, 32.68], [3.5, 5.07, 32.63], [-4.39, 4.35, 32.45], [-2.37, 7.19, 32.32], [-4.05, 6.19, 31.81], [-6.98, 6.53, 31.18], [-3.42, 10.24, 30.81], [-5.2, 7.33, 30.56], [-3.12, 8.16, 30.4], [-5.44, 4.64, 30.33], [-5.26, 9.41, 30.6], [-4.36, 6.54, 28.79], [3.68, 5.38, 28.92], [1.53, 2.29, 29.08], [-2.38, 6.94, 28.78], [-4.48, 4.37, 28.63], [-5.64, 4.19, 27.03], [-2.16, 3.82, 46.44], [-2.85, 2.12, 45.56], [-1.01, 5.07, 45.43], [0.94, 5.64, 45.52], [-0.95, 1.67, 45.26], [-0.97, 7.11, 45.46], [-0.2, 4.03, 43.87], [-3.1, 2.92, 43.8], [-2.21, 5.41, 43.81], [1.81, 4.72, 43.81], [-0.19, 1.93, 43.47], [2.22, 6.42, 42.86], [-0.55, 6.74, 42.62], [-1.08, 4.87, 41.95], [0.94, 7.75, 41.79], [-1.03, 2.8, 41.67], [0.94, 4.55, 41.63], [-3.09, 4.15, 41.61], [1.72, 6.78, 40.12], [-1.3, 5.64, 40.1], [-0.29, 8.1, 40.05], [-0.29, 1.72, 39.91], [1.73, 4.67, 39.77], [0.14, 3.52, 39.18], [-2.64, 3.78, 38.82], [0.79, 7.57, 38.23], [-1.12, 4.81, 38.09], [0.88, 5.52, 37.95], [-1.13, 1.61, 37.9], [-1.19, 6.88, 37.88], [-0.35, 3.82, 36.4], [-3.37, 2.69, 36.37], [-2.36, 5.15, 36.33], [1.62, 4.45, 36.19], [-0.33, 1.71, 36.04], [2.04, 6.25, 35.45], [-0.74, 6.51, 35.1], [-1.27, 4.62, 34.51], [0.79, 7.54, 34.36], [-1.18, 2.57, 34.23], [0.78, 4.33, 34.18], [-3.26, 3.92, 34.16], [1.62, 6.65, 32.5], [-1.53, 5.4, 32.74], [-0.42, 7.89, 32.5], [-0.39, 1.55, 32.53], [1.54, 4.44, 32.29], [-0.1, 3.35, 31.68], [-3.02, 3.73, 31.03], [0.53, 7.37, 30.64], [-1.21, 4.25, 30.19], [0.86, 5.35, 30.32], [-1.56, 2.05, 29.87], [-1.42, 6.3, 30.47], [-0.21, 3.9, 28.43], [-0.45, 8.05, 28.96], [-2.52, 4.87, 28.54], [1.79, 4.25, 28.77], [-0.25, 1.68, 28.33], [2.02, 4.23, 26.79]], "relaxed_positions_A": [[-1.99, 7.1, 7.32], [-3.97, 5.69, 8.38], [-1.98, 8.31, 8.56], [-3.98, 8.7, 8.48], [-1.99, 7.2, 9.98], [-5.96, 4.43, 9.86], [-3.97, 8.54, 11.36], [-5.95, 5.6, 11.31], [-3.97, 5.75, 11.31], [-5.96, 4.35, 12.73], [-1.99, 7.2, 12.77], [-3.97, 5.69, 14.17], [-1.99, 8.47, 14.17], [-3.97, 8.6, 14.17], [-1.99, 7.2, 15.56], [-5.96, 4.35, 15.61], [-3.97, 8.53, 17.0], [-5.96, 5.62, 17.0], [-3.97, 5.76, 17.0], [-5.96, 4.35, 18.4], [-1.99, 7.2, 18.44], [-3.97, 5.69, 19.84], [-1.99, 8.47, 19.84], [-3.97, 8.6, 19.84], [-1.98, 7.21, 21.23], [-5.94, 4.36, 21.29], [-3.98, 8.52, 22.68], [-6.01, 5.64, 22.69], [-3.94, 5.79, 22.71], [-5.92, 4.35, 24.11], [-1.89, 7.2, 24.13], [-4.05, 5.79, 25.48], [-2.03, 8.49, 25.56], [-3.86, 8.52, 25.51], [-1.99, 7.07, 26.84], [-5.96, 7.1, 7.32], [0.0, 0.01, 8.38], [-5.95, 8.31, 8.56], [-0.0, 3.01, 8.48], [-5.96, 7.2, 9.98], [1.98, 4.43, 9.86], [0.0, 2.85, 11.36], [1.99, 5.6, 11.31], [-0.0, 0.06, 11.31], [1.99, 4.35, 12.73], [-5.96, 7.2, 12.77], [0.0, 0.01, 14.17], [-5.96, 8.47, 14.17], [0.0, 2.92, 14.17], [-5.96, 7.2, 15.56], [1.99, 4.35, 15.61], [0.0, 2.85, 17.0], [1.99, 5.62, 17.0], [0.0, 0.08, 17.0], [1.99, 4.35, 18.4], [-5.96, 7.2, 18.44], [0.0, 0.01, 19.84], [-5.96, 8.47, 19.84], [0.0, 2.92, 19.84], [-5.95, 7.2, 21.23], [1.98, 4.35, 21.24], [0.0, 2.84, 22.61], [1.91, 5.58, 22.65], [-7.9, 5.74, 22.66], [2.0, 4.34, 23.98], [-5.97, 7.17, 24.1], [-4.01, 11.16, 25.46], [1.72, 2.76, 25.56], [-0.06, 3.16, 25.29], [-6.65, 7.19, 26.77], [1.98, 7.1, 7.32], [0.0, 5.69, 8.38], [-1.98, 2.63, 8.56], [-3.98, 3.01, 8.48], [-1.99, 1.51, 9.98], [-1.99, 4.43, 9.86], [-3.97, 2.85, 11.36], [-1.98, 5.6, 11.31], [-0.0, 5.75, 11.31], [-1.99, 4.35, 12.73], [-1.99, 1.51, 12.77], [0.0, 5.69, 14.17], [-1.99, 2.78, 14.17], [-3.97, 2.92, 14.17], [-1.99, 1.51, 15.56], [-1.99, 4.35, 15.61], [-3.97, 2.85, 17.0], [-1.99, 5.62, 17.0], [0.0, 5.76, 17.0], [-1.99, 4.35, 18.4], [-1.99, 1.51, 18.44], [0.0, 5.69, 19.84], [-1.99, 2.78, 19.84], [-3.97, 2.92, 19.84], [-1.98, 1.52, 21.21], [-1.98, 4.37, 21.33], [-0.03, 8.55, 22.66], [-2.02, 5.65, 22.72], [0.02, 5.75, 22.68], [-2.02, 4.42, 24.17], [-1.96, 1.46, 24.08], [0.02, 5.75, 25.66], [-2.0, 2.73, 25.34], [-3.8, 2.92, 25.54], [-1.63, 1.64, 26.87], [-6.13, 6.67, 46.44], [-6.83, 4.98, 45.56], [-4.98, 7.93, 45.42], [-3.03, 8.49, 45.52], [-4.93, 4.52, 45.26], [-4.94, 9.97, 45.46], [-4.17, 6.89, 43.87], [-7.07, 5.78, 43.8], [1.76, 2.59, 43.81], [-2.17, 7.57, 43.81], [-4.16, 4.79, 43.47], [-1.75, 9.28, 42.86], [-4.52, 9.59, 42.62], [-5.05, 7.73, 41.95], [-3.03, 10.61, 41.79], [-5.0, 5.66, 41.67], [-3.03, 7.41, 41.63], [0.88, 1.32, 41.61], [-2.25, 9.64, 40.12], [-5.27, 8.5, 40.1], [-4.26, 10.96, 40.05], [-4.26, 4.58, 39.91], [-2.24, 7.52, 39.77], [-3.83, 6.38, 39.18], [-6.61, 6.64, 38.82], [-3.18, 10.43, 38.23], [-5.09, 7.67, 38.09], [-3.09, 8.38, 37.95], [-5.1, 4.46, 37.9], [2.78, 4.05, 37.88], [-4.32, 6.68, 36.4], [-7.34, 5.54, 36.37], [-6.33, 8.0, 36.32], [-2.35, 7.31, 36.18], [-4.3, 4.57, 36.04], [-1.93, 9.1, 35.45], [-4.71, 9.36, 35.1], [-5.24, 7.47, 34.5], [-3.18, 10.4, 34.36], [-5.15, 5.42, 34.23], [-3.19, 7.19, 34.18], [0.71, 1.1, 34.16], [-2.41, 9.43, 32.62], [-5.57, 8.26, 32.69], [3.5, 5.09, 32.63], [-4.41, 4.36, 32.44], [-2.37, 7.21, 32.31], [-4.05, 6.2, 31.82], [-6.96, 6.53, 31.21], [-3.42, 10.26, 30.8], [-5.19, 7.35, 30.56], [-3.12, 8.18, 30.41], [-5.44, 4.63, 30.34], [-5.27, 9.42, 30.61], [-4.36, 6.53, 28.81], [3.68, 5.4, 28.94], [1.54, 2.31, 29.08], [-2.38, 6.95, 28.78], [-4.48, 4.38, 28.63], [-5.64, 4.2, 27.05], [-2.16, 3.83, 46.44], [-2.85, 2.14, 45.56], [-1.01, 5.09, 45.42], [0.94, 5.65, 45.52], [-0.95, 1.68, 45.26], [-0.97, 7.12, 45.46], [-0.2, 4.05, 43.87], [-3.1, 2.93, 43.8], [-2.21, 5.43, 43.81], [1.81, 4.73, 43.81], [-0.19, 1.94, 43.47], [2.22, 6.44, 42.86], [-0.55, 6.75, 42.62], [-1.08, 4.88, 41.95], [0.95, 7.77, 41.79], [-1.03, 2.81, 41.67], [0.94, 4.57, 41.63], [-3.09, 4.17, 41.61], [1.72, 6.8, 40.12], [-1.3, 5.66, 40.1], [-0.29, 8.12, 40.05], [-0.29, 1.74, 39.91], [1.74, 4.68, 39.77], [0.14, 3.53, 39.18], [-2.64, 3.8, 38.82], [0.8, 7.59, 38.23], [-1.12, 4.83, 38.09], [0.88, 5.54, 37.95], [-1.13, 1.62, 37.9], [-1.19, 6.9, 37.88], [-0.35, 3.84, 36.4], [-3.36, 2.7, 36.37], [-2.36, 5.16, 36.32], [1.62, 4.46, 36.18], [-0.33, 1.72, 36.04], [2.05, 6.26, 35.45], [-0.74, 6.52, 35.1], [-1.27, 4.63, 34.5], [0.79, 7.55, 34.36], [-1.18, 2.58, 34.23], [0.78, 4.35, 34.18], [-3.26, 3.94, 34.16], [1.61, 6.66, 32.52], [-1.49, 5.43, 32.74], [-0.42, 7.91, 32.5], [-0.39, 1.56, 32.52], [1.53, 4.47, 32.29], [-0.09, 3.36, 31.68], [-3.01, 3.74, 31.05], [0.54, 7.39, 30.64], [-1.21, 4.27, 30.2], [0.86, 5.36, 30.34], [-1.54, 2.05, 29.89], [-1.42, 6.32, 30.47], [-0.21, 3.9, 28.44], [-0.44, 8.06, 28.97], [-2.51, 4.87, 28.54], [1.8, 4.26, 28.77], [-0.24, 1.71, 28.31], [2.02, 4.23, 26.8]], "largest_force_eV_per_A": 0.049}, "notes_on_the_results": {"warnings": ["BaTiO₃'s bare levels, and so the dipole, are those of its partly filled plane, and may be far from a real surface's. So may the line-up, where the crystals hardly bond.", "In the slab of HfO₂, the elements' potentials have shifted from the bulk's by amounts that differ by 0.41 eV, and their mean places its edges.", "The joined cell has rearranged, moving an atom of O in HfO₂ by 2.2 Å, and another search could end elsewhere.", "The crystals have begun to react or mix, and the values include that. These atoms have lost at least half of their shortest bonds to their own crystal, and are bonded to the other: 2 O of HfO₂ (from Hf to Ti)."]}, "run_times": ["structure search with the learned potential PET-MAD and D3 (225 atoms): 675 s on 16 vCPUs (Intel Xeon).", "r²SCAN+rVV10 potentials and edges of a bulk crystal in our DFT code, 2 runs (5 to 12 atoms): 10 to 17 s each on 16 vCPUs (Intel Xeon).", "HSE06 band edges of a bulk crystal in our DFT code, 2 runs (5 to 12 atoms): 11 to 19 s each on 16 vCPUs (AMD EPYC, Intel Xeon).", "r²SCAN+rVV10 relaxation of a slab in our DFT code, 5 runs (105 to 225 atoms): 78 to 968 s each on 16 vCPUs (Intel Xeon).", "r²SCAN+rVV10 single point of a slab in our DFT code, 5 runs (105 to 225 atoms): 112 to 424 s each on 16 vCPUs (Intel Xeon)."]}